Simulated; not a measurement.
{"film": "amorphous InGaZnO₄ of low density (5.53 g/cm³)", "defect": "one added O", "series": "Added O atoms in amorphous InGaZnO₄ of low density (5.53 g/cm³), from site to site", "method": "Plane-wave PAW DFT in our DFT code, at the one k-point (¼, ¼, ¼) and at the film's own fixed lattice. r²SCAN found the structures, with the middle of a smooth cutoff at 330 eV in the searches and then at 540 eV. HSE06, DD-PBE0 and HISS are single points at those structures, at 510 eV. DD-PBE0 has 1/ε∞ = 0.292 of exact exchange, by the film's calculated ε∞, and HISS is a double range-separated hybrid. An even number of electrons was relaxed without spin, and then tested for a lower magnetic state in r²SCAN, but in the hybrids only at a peroxide's saddles with a narrow gap. \"HSE06, relaxed\" is no single point, but has each structure converged again in HSE06. At each charge DFT relaxed starting structures about the site. Where a first round of those gave a form of the wanted sort, with an even number of electrons, a learned potential proposed more. The lowest form of that sort was taken, which needn't be the lowest in the cell. Where hops were searched, it then settled, step by step, into any lower minimum that it reaches with its charge kept, either over less than 0.2 eV or, if that minimum is no hop away, by a way no higher than its lowest hop. The film wasn't annealed about it. At −2 the added O is an oxide ion like the rest, and is taken to be the one that is left over when all O are matched to the perfect film's sites by the least movement. At 0 two O are bonded, as a peroxide. The first starts lay within about 3.5 Å of the chosen O, and were followed wherever they relaxed to. The charge −1, which has one hole within 4.2 Å of the added O, was searched from their forms. A single hole counts as trapped if two atoms have at least 0.45 of its spin in r²SCAN, by Hirshfeld's moments. r²SCAN tends to spread a hole, and to distort the film too little about it. It may find none where a hybrid would, and the hybrids' single points may bind one too weakly. That, or a missed form, would make the correlation energy U too low. So a hole was also relaxed in HSE06 directly, with the metals pushed back from one O near the defect, and the spin set there. It began from r²SCAN's lowest minimum, or from the form with no hole, and r²SCAN's starts may include its result. In \"HSE06, relaxed\", levels and comparisons between sites take the lower of the two forms, unless that hole went over 4.2 Å away. Where it's over 0.1 eV the lower, those comparisons leave out the other methods' values that involve this charge, as a film's means always do. They leave out those values in every method where HSE06's hole didn't stay at the defect, and r²SCAN's lies over 0.2 eV above one that spread or went elsewhere. A hop moves the defect by over 1.5 Å, or changes which anions are bonded to each other. It keeps its charge all the way, and in r²SCAN has a barrier back of at least 0.15 eV. Ways on which the charge leaves for a band weren't aimed at, and don't count. An oxide ion often moves by pushing on the next, so any O within 3 Å of it may make that move. But where the spare's own place moves no more than 1.5 Å, it's called a rearrangement, and isn't ranked among the ion's hops. A peroxide's paths were searched without spin, so a lower one on which its two holes part would be missed. A hop's barrier is r²SCAN's highest saddle over the start, with no zero-point energy or correction for images. Where it has several, those within 0.1 eV of that one were tested too, and some lower ones, as where its prefactor is large. So was every saddle at which a peroxide's bond is over 1.6 Å long, or shared with a third O, as the hybrids raise those. Its rate adds the waiting time over any of them that lengthens the wait by a quarter or more in some method. An untested one may still be the slowest. A rate is along that one way, and counts no time in any minimum but the start. A hop's end may fall further. A single hop may be undone, so these aren't the activation energies of diffusion. Climbing-image nudged elastic bands (NEBs) ran towards the likeliest neighbouring minima. A saddle was sought at each hump, and any that converged was relaxed down both sides, until saddles, or NEBs with no hump, joined the two ends, or a few rounds had run. The lowest hops found are given, with each sort of end in turn. Rates are from harmonic transition-state theory with quantum modes and no thermal expansion, times Skodje and Truhlar's tunnelling factor for a parabolic barrier. A prefactor is one saddle's rate divided by exp(−barrier/kT), so it includes the zero-point energy, which the barrier leaves out. Every method's rate has r²SCAN's prefactor, in which any other mode within 15 cm⁻¹ of zero counts as 15. The modes are the whole cell's, at the lower cutoff. Structures and charges are r²SCAN's. A way that was still unjoined after a few rounds of NEBs was dropped, unless those put it under every joined hop, in which case more were run. In, Ga and Zn count as bonded to O, F or N within 2.65, 2.35 and 2.5 Å, and to Cl within 0.35 more. Two anions are bonded within 2.1 Å, or 2.3 with Cl. A metal's count of O leaves out an added O₂. Its bond to O is broken or made if it passes that length by 0.15 Å on both sides.", "film's_making": "The film is modelled by 8 cubic, periodic and stoichiometric cells of 168 atoms, with no surface and no hydrogen of their own. A learned potential cooled each from a melt, at 10 K/ps from 1,900 to 700 K, in a swollen box that it then released, which left it less dense, with wider voids. r²SCAN relaxed the cells to zero pressure, though a cube keeps a shear stress of about 1 GPa, and aged them: it put a vacancy (neutral, and +2) or a proton at each O, or a hydride beside each metal atom, relaxed, undid that and relaxed again, and kept any form that was over 0.04 eV lower with no O–O or metal–metal bond. A wider search can still find lower ones. A sputtered or ALD film isn't made so, and its structure may differ.", "known_errors": "At 14 sites of seven such defects in two compositions, r²SCAN's search was repeated with about twice the starts and paths. Two, of F and Cl in an O's place, found lower starts and hadn't ended. Of the others' 14 lowest barriers, eight stayed within 0.05 eV, and six fell, by 3 to 23%, so a lower hop is often missed. Converged again in cells four times as large, in r²SCAN at the lower cutoff, 13 barriers moved by 0.06 eV (root mean square; 4% of their mean), and one of them by about 20%. Another, which moves 26 atoms, didn't converge there. At the same structures, 94 r²SCAN barriers, none of them O₂'s, differed in VASP by 0.05 eV (root mean square; 4% of their mean), and the oxide ion's by 9%. Against the RPA at the same structures, 131 barriers of F, Cl, N₂ and the oxide ion differed by 8% in r²SCAN, 4% in HSE06, 5% in DD-PBE0 and 14% in HISS (root mean squares, over their mean of 1.3 eV). But 31 of a peroxide were on average 5% under the RPA's in r²SCAN, and 28% over it in HSE06, 33% in DD-PBE0 and 55% in HISS. These defects' prefactors weren't tested, and nor was the harmonic approximation.", "lab_check": "We know of no measured barrier or rate that is surely this defect's, so these values are unchecked.", "cell": {"atoms": "In24 Ga24 Zn24 O96", "side_Å": 13.27, "film's_density_g/cm³": 5.53}, "site": "cell 6, site 156, an O that was chosen at random, apart from its cell's others", "charges": [{"charge": "−2", "start": {"it_is": "an oxide ion", "its_anions": [{"atom": "O", "its_metals_(and_how_many_O_each_has)": "Ga at 1.84 Å (4 O), In at 2.16 Å (6 O), In at 2.27 Å (5 O), Zn at 2.32 Å (5 O)", "Bader_charge_e": -1.31}]}, "other_charges'_lowest_forms,_with_electrons_at_the_conduction_edge": {"0": {"away_Å": 6.9, "over_this_start,_with_that_move_but_no_barrier_eV": {"r²SCAN": 1.5, "HSE06": 1.82, "DD-PBE0": 2.74, "HISS": 2.55, "HSE06, relaxed": 1.9}}, "−1": {"away_Å": 0.0, "over_this_start,_with_that_move_but_no_barrier_eV": {"r²SCAN": 0.99, "HSE06": 1.35, "DD-PBE0": 1.82, "HISS": 1.73, "HSE06, relaxed": 1.39}}}, "search": "43 relaxations at neighbouring places, 33 NEBs and 36 saddles, some of which may be the same", "hops": [{"hop": "the spare oxide ion moves on", "the_spare's_place_moves,_whichever_O_takes_it,_by_Å": 9.58, "saddles_on_the_way": 5, "film's_change": {"furthest_move": "O by 2.27 Å", "move_over_0.5_Å": "13 O, 2 In and 3 Zn", "bonds_broken": "5 In–O, 3 Ga–O and 7 Zn–O", "bonds_made": "8 In–O, 2 Ga–O and 5 Zn–O"}, "saddle": {"its_unstable_mode_moves_most": "O", "moving_O's_metals": "Ga at 1.82 Å (4 O), Ga at 1.87 Å (4 O)", "atoms_within_3.5_Å_of_the_moving_O_xyz": "O 0.00 0.00 0.00; Ga 1.26 0.93 0.92; Ga -0.85 -1.60 0.47; Zn -2.44 1.05 0.01; O -2.48 -0.68 0.85; In 2.36 -0.77 -1.39; O 2.67 1.05 -0.37; O 2.07 -0.09 2.21; O -1.78 -2.28 -1.03; O 0.85 -1.09 -2.75; O 0.88 2.63 1.55; O 2.05 -2.42 -0.23; O -0.26 -2.85 1.63; O -1.85 2.94 0.07", "imaginary_wavenumber_cm⁻¹": 75}, "end": {"it_is": "an oxide ion", "its_anions": [{"atom": "O", "its_metals_(and_how_many_O_each_has)": "Ga at 1.81 Å (4 O), Zn at 2.02 Å (4 O), In at 2.16 Å (5 O)", "Bader_charge_e": -1.3}]}, "end_over_the_start_eV": {"r²SCAN": 0.49, "HSE06": 0.62, "DD-PBE0": 0.69, "HISS": 0.87, "HSE06, relaxed": 0.63}, "barrier_eV": {"r²SCAN": 1.02, "HSE06": 1.14, "DD-PBE0": 1.22, "HISS": 1.4, "HSE06, relaxed": 1.16}, "barrier's_range_across_methods": {"eV": 0.38, "percent_of_their_mean": 32}, "zero-point_change_eV": -0.07, "rates": {"100 °C": {"prefactor_THz": 40.0, "log10_of_the_rate_per_second": {"r²SCAN": -0.2, "HSE06": -1.8, "DD-PBE0": -2.9, "HISS": -5.3, "HSE06, relaxed": -2.0}, "range_in_decades": 5.1}, "250 °C": {"prefactor_THz": 29.0, "log10_of_the_rate_per_second": {"r²SCAN": 3.6, "HSE06": 2.5, "DD-PBE0": 1.7, "HISS": 0.0, "HSE06, relaxed": 2.3}, "range_in_decades": 3.7}, "400 °C": {"prefactor_THz": 25.0, "log10_of_the_rate_per_second": {"r²SCAN": 5.8, "HSE06": 4.9, "DD-PBE0": 4.3, "HISS": 2.9, "HSE06, relaxed": 4.8}, "range_in_decades": 2.8}}, "notes": ["Much of the cell rearranges on the way, so its barrier and prefactor may depend strongly on the cell's size."]}, {"hop": "the spare oxide ion moves on", "the_spare's_place_moves,_whichever_O_takes_it,_by_Å": 7.36, "saddles_on_the_way": 6, "film's_change": {"furthest_move": "O by 2.57 Å", "move_over_0.5_Å": "9 O, 2 In and 1 Zn", "bonds_broken": "4 In–O, 2 Ga–O and 5 Zn–O", "bonds_made": "7 In–O, 2 Ga–O and 2 Zn–O"}, "saddle": {"its_unstable_mode_moves_most": "O", "moving_O's_metals": "Zn at 1.86 Å (4 O), In at 2.02 Å (6 O)", "atoms_within_3.5_Å_of_the_moving_O_xyz": "O 0.00 0.00 0.00; Zn 1.06 -1.42 0.57; In 0.74 1.86 0.30; O -1.32 2.39 0.94; O -0.61 -2.51 1.37; O 1.83 -1.99 -1.15; O -0.76 -0.85 -2.87; In 0.14 1.02 -2.93; O 2.86 1.21 -0.18; O 0.14 2.68 -1.60; Ga -2.18 -2.24 0.36; Zn -1.80 2.46 -0.88; In -2.43 1.07 2.16; Zn 3.15 -0.37 -1.39; O 1.51 2.16 2.28; O -3.18 -1.20 -0.83", "imaginary_wavenumber_cm⁻¹": 82}, "end": {"it_is": "an oxide ion", "its_anions": [{"atom": "O", "its_metals_(and_how_many_O_each_has)": "Zn at 1.95 Å (5 O), In at 2.06 Å (6 O), In at 2.18 Å (6 O)", "Bader_charge_e": -1.28}]}, "end_over_the_start_eV": {"r²SCAN": 0.22, "HSE06": 0.29, "DD-PBE0": 0.31, "HISS": 0.39, "HSE06, relaxed": 0.3}, "barrier_eV": {"r²SCAN": 1.3, "HSE06": 1.51, "DD-PBE0": 1.61, "HISS": 1.89, "HSE06, relaxed": 1.52}, "barrier's_range_across_methods": {"eV": 0.59, "percent_of_their_mean": 37}, "zero-point_change_eV": -0.05, "other_saddles_that_slow_it": [{"over_r²SCAN's_highest_eV": {"r²SCAN": -0.03, "HSE06": -0.02, "DD-PBE0": -0.02, "HISS": -0.04}, "imaginary_wavenumber_cm⁻¹": 102, "zero-point_change_eV": -0.05, "prefactor_THz": {"100 °C": 4.8, "250 °C": 3.6, "400 °C": 3.2}}], "rates": {"100 °C": {"prefactor_THz": 11.0, "log10_of_the_rate_per_second": {"r²SCAN": -4.8, "HSE06": -7.8, "DD-PBE0": -9.0, "HISS": -12.7, "HSE06, relaxed": -7.8}, "range_in_decades": 7.9}, "250 °C": {"prefactor_THz": 8.1, "log10_of_the_rate_per_second": {"r²SCAN": 0.1, "HSE06": -2.1, "DD-PBE0": -3.0, "HISS": -5.5, "HSE06, relaxed": -2.1}, "range_in_decades": 5.6}, "400 °C": {"prefactor_THz": 7.2, "log10_of_the_rate_per_second": {"r²SCAN": 2.8, "HSE06": 1.1, "DD-PBE0": 0.4, "HISS": -1.6, "HSE06, relaxed": 1.1}, "range_in_decades": 4.4}}, "notes": ["Its rates count the other saddle given too, while the barrier and the prefactor beside them are those of r²SCAN's highest alone. A height over it is from single points at both saddles, as the search left them, with spin tested only at a narrow gap. Relaxed HSE06 takes HSE06's.", "Much of the cell rearranges on the way, so its barrier and prefactor may depend strongly on the cell's size."]}], "barriers_of_the_other_hops_that_were_found,_in_r²SCAN_at_the_lower_cutoff_eV": [1.34, 1.4, 1.41, 1.5], "notes": ["While its hops were searched, it settled 0.19 eV under the first search's lowest form, in r²SCAN, and they start from there.", "In r²SCAN, another charge's lowest form lies under the top of every hop that was found, so it may sooner change its charge. Doing so in place may take more."]}, {"charge": "0", "start": {"it_is": "a peroxide ion", "bonds": ["O–O at 1.469 Å"], "its_anions": [{"atom": "O", "its_metals_(and_how_many_O_each_has)": "Zn at 1.96 Å (4 O), In at 2.13 Å (6 O)", "Bader_charge_e": -0.67}, {"atom": "O", "its_metals_(and_how_many_O_each_has)": "In at 2.18 Å (6 O), In at 2.24 Å (5 O), In at 2.33 Å (5 O)", "Bader_charge_e": -0.75}]}, "other_charges'_lowest_forms,_with_electrons_at_the_conduction_edge": {"−1": {"away_Å": 6.9, "over_this_start,_with_that_move_but_no_barrier_eV": {"r²SCAN": -0.52, "HSE06": -0.46, "DD-PBE0": -0.92, "HISS": -0.82, "HSE06, relaxed": -0.51}}, "−2": {"away_Å": 6.9, "over_this_start,_with_that_move_but_no_barrier_eV": {"r²SCAN": -1.5, "HSE06": -1.82, "DD-PBE0": -2.74, "HISS": -2.55, "HSE06, relaxed": -1.9}}}, "search": "36 relaxations at neighbouring places, 13 NEBs and 16 saddles, some of which may be the same", "hops": [{"hop": "the O–O bond passes to another pair of O", "saddles_on_the_way": 2, "film's_change": {"furthest_move": "O by 2.81 Å", "move_over_0.5_Å": "3 O", "bonds_broken": "1 In–O, 1 Ga–O and 1 Zn–O", "bonds_made": "1 Ga–O and 1 Zn–O"}, "saddle": {"its_unstable_mode_moves_most": "O", "bonds": ["O–O at 1.821 Å"], "its_anions": [{"atom": "O", "its_metals_(and_how_many_O_each_has)": "Ga at 1.97 Å (5 O), In at 2.34 Å (6 O)", "Bader_charge_e": -0.68}, {"atom": "O", "its_metals_(and_how_many_O_each_has)": "Ga at 1.89 Å (4 O), Ga at 2.03 Å (5 O), In at 2.30 Å (5 O)", "Bader_charge_e": -0.97}], "moving_O's_metals": "Ga at 1.97 Å (5 O), In at 2.34 Å (6 O)", "atoms_within_3.5_Å_of_the_moving_O_xyz": "O 0.00 0.00 0.00; O -1.46 -0.67 -0.86; Ga -0.17 -1.96 0.01; O 1.72 0.56 1.11; In -0.48 1.50 1.73; Ga -0.79 0.02 -2.50; O 1.26 -2.18 1.18; O -0.72 -0.26 2.79; O 1.00 -0.31 -2.78; Zn 2.88 -0.96 0.59; O -0.70 1.81 -2.46; O 0.49 3.07 0.69; Zn 0.03 3.04 -1.15; In -3.30 0.06 0.31; O 0.55 -3.00 -1.38; O -2.55 1.74 1.32; In 1.19 -1.02 2.97; In 2.50 2.38 0.23", "imaginary_wavenumber_cm⁻¹": 281}, "end": {"it_is": "a peroxide ion", "bonds": ["O–O at 1.498 Å"], "its_anions": [{"atom": "O", "its_metals_(and_how_many_O_each_has)": "Ga at 1.89 Å (4 O), In at 2.26 Å (5 O)", "Bader_charge_e": -0.72}, {"atom": "O", "its_metals_(and_how_many_O_each_has)": "Ga at 1.85 Å (4 O), In at 2.57 Å (6 O)", "Bader_charge_e": -0.7}]}, "end_over_the_start_eV": {"r²SCAN": 0.83, "HSE06": 0.87, "DD-PBE0": 0.87, "HISS": 0.9, "HSE06, relaxed": 0.86}, "barrier_eV": {"r²SCAN": 1.27, "HSE06": 1.69, "DD-PBE0": 1.8, "HISS": 2.09, "HSE06, relaxed": 1.7}, "barrier's_range_across_methods": {"eV": 0.81, "percent_of_their_mean": 48}, "zero-point_change_eV": -0.07, "rates": {"100 °C": {"prefactor_THz": 150.0, "log10_of_the_rate_per_second": {"r²SCAN": -3.0, "HSE06": -8.7, "DD-PBE0": -10.1, "HISS": -14.0, "HSE06, relaxed": -8.8}, "range_in_decades": 11.0}, "250 °C": {"prefactor_THz": 110.0, "log10_of_the_rate_per_second": {"r²SCAN": 1.8, "HSE06": -2.2, "DD-PBE0": -3.3, "HISS": -6.1, "HSE06, relaxed": -2.3}, "range_in_decades": 7.9}, "400 °C": {"prefactor_THz": 97.0, "log10_of_the_rate_per_second": {"r²SCAN": 4.5, "HSE06": 1.3, "DD-PBE0": 0.5, "HISS": -1.6, "HSE06, relaxed": 1.3}, "range_in_decades": 6.1}}}], "barriers_of_the_other_hops_that_were_found,_in_r²SCAN_at_the_lower_cutoff_eV": [1.41, 1.43, 1.72, 1.95, 2.03, 2.31], "notes": ["In r²SCAN, HSE06, DD-PBE0, HISS and relaxed HSE06, another charge's lowest form lies under the top of every hop that was found, so it may sooner change its charge in a film that has free electrons. Doing so in place may take more."]}], "note_on_the_runs": "A run of rough relaxations has up to four, with the time of all and the steps of the longest.", "run_times": ["rough r²SCAN relaxations of a search, in our DFT code, 21 runs (169 atoms): 432 to 2,032 s each on 4 vCPUs (AMD EPYC, Intel Xeon).", "rough r²SCAN bands, with their saddles and descents, in our DFT code, 46 runs (169 atoms): 249 to 5,528 s each on 4 vCPUs (AMD EPYC, AMD EPYC 9755, Intel Xeon).", "r²SCAN saddle search and single point, in our DFT code, 3 runs (169 atoms): 274 to 482 s each on 8 vCPUs (AMD EPYC, AMD EPYC 9755).", "single points in HSE06, DD-PBE0, HISS, with the search for lower states, in our DFT code, 6 runs (169 atoms): 43 to 99 s each on one H100.", "HSE06 saddle search and single point, in our DFT code, 3 runs (169 atoms): 28 to 46 s each on one H100.", "r²SCAN relaxation and single point, in our DFT code, 3 runs (169 atoms): 239 to 301 s each on 8 vCPUs (AMD EPYC, AMD EPYC 9755).", "HSE06 relaxation and single point, in our DFT code, 3 runs (169 atoms): 24 to 31 s each on one H100.", "the whole cell's rough r²SCAN force constants, by finite differences, in our DFT code, 6 runs (169 atoms): 187 to 280 s each on one H100.", "single points in r²SCAN, HSE06, DD-PBE0, HISS, with the search for lower states, in our DFT code, 2 runs (169 atoms): 42 to 71 s each on one H100."]}